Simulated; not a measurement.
{"property": "local vibrational modes of a defect", "host": "rutile SnO₂", "formula": "SnO2", "defect": "F on a site of O paired with N on a site of O", "symbol": "F_O–N_O", "charge": "0", "space_group_of_the_host": "P4_2/mnm", "series": ["Local modes of N on a site of O paired with another defect, in rutile SnO₂", "Local modes of F_O–N_O in rutile SnO₂, by charge", "Local modes of F_O–N_O(0) across hosts"], "method": "Every value is calculated by DFT, and not measured, in the plane-wave PAW program VASP 6.6.1, and is in the meta-GGA r²SCAN unless it's under another method's name. The cell has 72 sites, on the lattice of r²SCAN in our DFT code, with one mean-value k-point, a cutoff of 500 eV and the PAW files F_GW_new, N_GW_new, O_GW_new and Sn_d. Each run began with a rough one in PBEsol. The form and spin that it starts from were the lowest at this charge in HSE06, in a search of many sites, shapes and spins in our DFT code, on an earlier build, in which this charge is stable for some Fermi levels. That leaves out states whose carrier spreads into the host's bands. Such a search misses a lower form in about 4% of cases. r²SCAN relaxed that start, and moved each light atom (N#2 and F#1) by ±0.02 Å along three axes. The other force constants began as the perfect supercell's in r²SCAN, with guessed springs for new bonds. Those that a local mode needs were then calculated, by further moves along it, until at least 95% of it lay along calculated moves. That analysis is by our own code. To compare methods, the screened hybrid HSE06 and the GGAs PBEsol and RPBE were each set to relax the defect in that cell, and to move it there along the highest of those modes, up to three (only the highest of a degenerate set), allowing for a small change in their shape. All keep that one lattice. Each method's own would change its values. There is no dispersion term, spin–orbit coupling, temperature or zero-point expansion of the lattice.", "lab_check": "For modes of heavier atoms, r²SCAN passed a check against 45 measured lines in semiconductors, with none in an oxide. It found no mode for one. Its harmonic values of the rest were 2.0% off on average and 9% at worst, and its changes between defects in one host were 8% off, with the right sign in 269 of the 270 that were over 3%. HSE06 was about 2% off, and PBEsol and RPBE 3 to 4% too low. Over both H and heavier atoms, 45 isotope shifts were 4.6% off. Most of the measured lines were read in abstracts, reviews and tables, and no mode in a gap of the host's bands was among them.", "known_error": "In 95 defects in oxides, nitrides and other crystals with wide gaps, a cell of about twice this size changed local modes by 0.5% on average and 2.6% at most, but for one that relaxed otherwise. A 2×2×2 k-mesh changed those of about 120 defects by 0.2% on average and 3% at most. Harder PAW files at 950 eV changed 115 defects' modes by 0.5% on average and 7% at most. Moving every atom changed three defects' by at most 0.2%. A mode near a band's edge can count as local in one cell and not in another, and one can be missed if it's weakly localised, above all in a gap, or if it lies mostly on a displaced neighbour. Under 1,000 cm⁻¹ HSE06's values, which come from its forces, are now and then rough. ", "definitions": "A local mode here lies outside the perfect crystal's phonon bands (over 1% above their top, or in a gap and 2.5% clear of them), and has at least 30% of its kinetic energy on the light atoms and their neighbours. The defect's other atoms may have modes of their own, which are given apart, and only where they were calculated and lie over 2% above the bands. The point group is that of the atoms within about 3 Å of the defect, to 0.05 Å. Modes that it makes degenerate are given as one, at their mean, since the cell's shape and its k-points can split them, and can lower the point group too. Wavenumbers are harmonic unless they're called anharmonic, and are for each element's commonest isotope. Whether a mode shows in infrared absorption or Raman scattering isn't calculated. A light atom's force constants and own wavenumbers are with every other atom held, along its three principal axes, and aren't lines of a spectrum. Its quartiles are those of the wavenumbers among which its kinetic energy along that axis is shared once all atoms move. Inside the host's bands these are rough, since they rest mostly on the perfect crystal's force constants, and are no sharp lines. A small v is a vacancy.", "notes": ["The perfect host's force constants were calculated with the PAW file Sn_d_GW in place of Sn_d."], "structure_in_r²SCAN": {"shape": "One F lies on a 3-fold site of O, with 3 Sn at 2.11 to 2.27 Å and 1 N at 2.68 Å. One N lies on a 3-fold site of O, with 3 Sn at 1.99 to 2.03 Å. Those two atoms are 2.68 Å apart.", "point_group": "C2v", "atoms_Å": {"F#1": "0.000 0.000 0.000", "N#2": "1.872 1.921 -0.001", "Sn#3": "1.092 1.110 -1.647", "Sn#4": "1.091 1.110 1.644", "Sn#5": "3.320 3.344 -0.001", "Sn#6": "-1.508 -1.482 -0.003"}, "largest_force_left_eV/Å": 0.004}, "electrons_in_r²SCAN": {"net_spin_μB": 0, "least_gap_within_one_spin_at_the_k_point_eV": 1.88, "energies_of_other_net_spins_above_it_unrelaxed_eV": {"2 μB": 2.2}}, "top_of_the_host's_phonon_bands_in_r²SCAN": "774 cm⁻¹, from the force constants of a perfect cell of 120 sites. Those lack the long-range field of the longest longitudinal optical waves, which may lie higher, or in a gap. Without that field a gap among the optical bands can also close, and a mode in it then isn't listed.", "local_modes": [{"r²SCAN_wavenumber_cm⁻¹": 818, "degeneracy": 1, "lies": "6% above the host's phonon bands, but so near them that the longest longitudinal optical waves, which the cell lacks, may reach it", "shares_of_its_kinetic_energy": {"N#2": 0.82}, "moves_for_a_longest_of_1": {"F#1": "0.07 0.07 0.00", "N#2": "-0.70 -0.71 0.02"}, "changes_of_bonds_with_those_moves": {"N#2–Sn#4": -0.61, "N#2–Sn#3": -0.58, "N#2–Sn#5": 1.05, "F#1–Sn#6": 0.11}, "direction_of_N#2's_move": "89° from the c axis", "isotopes_in_r²SCAN": [{"change": "¹⁵N in place of ¹⁴N at N#2", "wavenumber_cm⁻¹": 796, "shift_cm⁻¹": -21.8}], "by_method_cm⁻¹": {"r²SCAN": 818, "HSE06": 817, "PBEsol": 795, "RPBE": 811}, "methods'_range_as_%_of_their_mean": 2.9}, {"r²SCAN_wavenumber_cm⁻¹": 791, "degeneracy": 1, "lies": "2% above the host's phonon bands, but so near them that the longest longitudinal optical waves, which the cell lacks, may reach it", "shares_of_its_kinetic_energy": {"N#2": 0.83, "Sn#3": 0.02, "Sn#4": 0.02}, "moves_for_a_longest_of_1": {"N#2": "0.01 0.02 1.00", "Sn#3": "-0.02 -0.02 -0.05", "Sn#4": "0.02 0.02 -0.05"}, "changes_of_bonds_with_those_moves": {"N#2–Sn#4": -0.87, "N#2–Sn#3": 0.89}, "direction_of_N#2's_move": "1° from the c axis", "isotopes_in_r²SCAN": [{"change": "¹⁵N in place of ¹⁴N at N#2", "no_value": "It then mixes with other modes, or no longer counts as local."}], "by_method_cm⁻¹": {"r²SCAN": 791, "HSE06": 798, "PBEsol": 770, "RPBE": 779}, "methods'_range_as_%_of_their_mean": 3.5}, {"r²SCAN_wavenumber_cm⁻¹": 426, "degeneracy": 1, "lies": "in the gap between the host's phonon bands, from 390 to 452 cm⁻¹", "shares_of_its_kinetic_energy": {"F#1": 0.79}, "moves_for_a_longest_of_1": {"F#1": "0.71 0.71 0.00", "N#2": "0.10 0.09 0.00"}, "changes_of_bonds_with_those_moves": {"N#2–Sn#4": 0.11, "N#2–Sn#3": 0.11, "N#2–Sn#5": -0.14, "F#1–Sn#6": 1.04, "F#1–Sn#4": -0.7, "F#1–Sn#3": -0.7}, "direction_of_F#1's_move": "90° from the c axis", "by_method_cm⁻¹": {"r²SCAN": 426, "HSE06": 414, "PBEsol": 414, "RPBE": 427}, "methods'_range_as_%_of_their_mean": 3.1}], "light_atoms_in_r²SCAN": [{"atom": "N#2", "neighbours_Å": {"Sn#4": 1.993, "Sn#3": 1.993, "Sn#5": 2.031}, "principal_axes": [{"axis": "0.70 0.71 -0.02", "force_constant_eV/Å²": 31.4, "own_wavenumber_cm⁻¹": 781, "quartiles_cm⁻¹": [820, 820, 820]}, {"axis": "-0.01 -0.01 -1.00", "force_constant_eV/Å²": 29.3, "own_wavenumber_cm⁻¹": 755, "quartiles_cm⁻¹": [790, 790, 790]}, {"axis": "0.71 -0.70 0.00", "force_constant_eV/Å²": 3.55, "own_wavenumber_cm⁻¹": 262, "quartiles_cm⁻¹": [200, 220, 270]}]}, {"atom": "F#1", "neighbours_Å": {"Sn#6": 2.114, "Sn#4": 2.264, "Sn#3": 2.267}, "principal_axes": [{"axis": "-0.71 -0.71 0.00", "force_constant_eV/Å²": 13.4, "own_wavenumber_cm⁻¹": 438, "quartiles_cm⁻¹": [430, 430, 430]}, {"axis": "-0.01 0.00 1.00", "force_constant_eV/Å²": 5.17, "own_wavenumber_cm⁻¹": 272, "quartiles_cm⁻¹": [240, 250, 300]}, {"axis": "-0.71 0.71 0.00", "force_constant_eV/Å²": 2.67, "own_wavenumber_cm⁻¹": 195, "quartiles_cm⁻¹": [170, 180, 190]}]}], "bonds_by_method_Å": {"mean from N#2 to Sn#4, Sn#3 and Sn#5": {"r²SCAN": 2.006, "HSE06": 2.003, "PBEsol": 2.004, "RPBE": 2.005}, "F#1–Sn#6": {"r²SCAN": 2.114, "HSE06": 2.116, "PBEsol": 2.122, "RPBE": 2.123}}, "host_crystal": {"primitive_cell_Å": ["0.0000 0.0000 3.2007", "4.7596 0.0000 0.0000", "0.0000 4.7596 0.0000"], "supercell_matrices": {"72 sites": [[-3, 0, 0], [1, -2, 0], [0, 1, 2]]}}, "run_times": ["r²SCAN relaxation, force constants and local modes, in VASP, in the small cell (72 atoms): 2,060 s on 16 vCPUs (Intel Xeon).", "HSE06 relaxation and displacements, in VASP, in the small cell (72 atoms): 2,512 s on 32 vCPUs (AMD EPYC).", "PBEsol relaxation and displacements, in VASP, in the small cell (72 atoms): 322 s on 16 vCPUs (AMD EPYC).", "RPBE relaxation and displacements, in VASP, in the small cell (72 atoms): 448 s on 16 vCPUs (AMD EPYC).", "r²SCAN single point at another spin, in VASP, in the small cell (72 atoms): 490 s on 16 vCPUs (AMD EPYC)."]}